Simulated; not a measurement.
{"formula": "La7Fe4C9", "space_group": "C2/m", "property": "magnetic ground state among collinear orders", "method": {"name": "r²SCAN", "program": "dft", "known_error": "On metals of V to Ni other than oxides and halides in our tests, it told rightly whether a magnet has a net moment or is an antiferromagnet in 82 of 96, made strong magnets' net moments 14% too large on average, and gave moments to 13 of 22 that have no magnetic order. Its competing phases and elements may have used any of our builds. Put on one zero, their energies agreed within 0.13 meV per atom in nine of ten, but about one magnetic run in fifty ended in another state."}, "notes": ["The moments are spins alone, and a site's is that within a sphere whose radius is about 0.4 of its atom's shortest bond.", "A label such as La2 counts that element's sites, in the structure's order.", "Plain r²SCAN's moments in the antiferromagnetic metals that we tested were about right where the measured ones are large, but 1 to 2 μB too high where those are about 2 μB or less. Plain r²SCAN also gives moments, small or large, to many metals that have no magnetic order."], "caution": "Some of these results are doubtful; see the notes after them.", "values": {"magnetic_order": "antiferromagnetic", "kind_of_order_is_decided_in_this_method": true, "net_moment_μB_per_formula_unit": 0.0, "site_moments_μB": {"La2": [0.08, -0.08], "La3": [0.04, -0.04], "Fe1": [0.82, -0.82], "Fe2": [1.59, -1.59]}, "list_of_orders": [{"order": "the ground state's order (spins opposed in all of the Fe2–Fe2 pairs at 2.46 Å, all of the Fe1–Fe1 pairs at 3.57 Å, all of the Fe1–Fe2 pairs at 3.66 Å and all of the Fe2–Fe2 pairs at 5.00 Å)", "energy_meV_per_magnetic_atom": -53}, {"order": "spins opposed in all of the Fe2–Fe2 pairs at 2.46 Å, all of the Fe1–Fe1 pairs at 3.57 Å, all of the Fe1–Fe2 pairs at 3.66 Å and none of the Fe2–Fe2 pairs at 5.00 Å", "energy_meV_per_magnetic_atom": -51}, {"order": "spins opposed in all of the Fe2–Fe2 pairs at 2.46 Å, all of the Fe1–Fe1 pairs at 3.57 Å, all of the Fe1–Fe2 pairs at 3.66 Å and half of the Fe2–Fe2 pairs at 5.00 Å", "energy_meV_per_magnetic_atom": -33}, {"order": "parallel spins on Fe2 with Fe1 opposed (0.4 to 1.1 μB on Fe)", "energy_meV_per_magnetic_atom": 0}]}, "structure": {"cell": {"a": 11.75, "b": 5.408, "c": 11.55, "beta": 111.55}, "sites": [["La", "2a", 0, 0, 0], ["La", "4i", 0.1376, 0, 0.3169], ["La", "4i", 0.1475, 0, 0.6175], ["La", "4i", 0.3645, 0, 0.1499], ["Fe", "4i", 0.3706, 0, 0.8564], ["Fe", "4i", 0.4419, 0, 0.5712], ["C", "2b", 0, 0.5, 0], ["C", "4i", 0.1003, 0, 0.8325], ["C", "4i", 0.2203, 0, 0.862], ["C", "4i", 0.3913, 0, 0.3929], ["C", "4i", 0.395, 0, 0.709]], "relaxed_in": "r²SCAN", "starting_structure": "a guess, made by putting other elements into another crystal's structure, and relaxing or resizing it with learned potentials"}, "ground_state": {"method": "r²SCAN", "program": "dft", "energy_above_hull_meV_per_atom": 0}, "notes_on_the_results": {"notes": ["By their coarse meshes of k-points, the list's energies can be several meV off.", "Spins are opposed in all of the Fe2–Fe2 pairs at 2.49 Å and in all of the Fe1–Fe1 pairs at 3.58 Å. The spins form alternating (001) layers, 1.5 to 3.1 Å apart.", "This is the lowest state found from 31 collinear starts. The list's distances and energies, per Fe, are from rougher runs with fewer k-points, on the structure relaxed from parallel spins. With the two compared states relaxed and with the full k-points, this state lies 59 meV per Fe below the state whose large Fe spins are parallel. The list leaves out further states, from −32 up."]}}